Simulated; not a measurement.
{"property": "segregation of a dopant, solute or vacancy to a planar fault", "host": "ZnO", "host_structure": "wurtzite", "fault": "prismatic stacking fault on (1 1 -2 0), with a shift of 1/2[1 -1 0 1]", "guest": "Cu on a site of Zn, at a charge of −1", "series": ["Guests on sites of Zn at the prismatic stacking fault on (1 1 -2 0), with a shift of 1/2[1 -1 0 1] in wurtzite ZnO"], "definition": "A segregation energy is that of the cell with the guest at a site, less that with it at the reference, 12.2 Å from the fault's middle. A negative one means that the fault binds the guest. The cell has a uniform background of opposite charge, and no free carriers. The record is for this charge alone, which needn't be the stable one.", "method": "r²SCAN, with plane waves and PAW, in a fixed periodic cell of 240 sites, in which the faults lie 24 Å apart and the guest 10.4 Å from its images. The learned potential PET-MAD, which knows no charge, relaxed 24 starts, with the guest or its neighbours pushed off each site. r²SCAN relaxed every atom, from each ideal site, shaken and without symmetry. The plane waves faded out smoothly about a cutoff of 540 eV, with Gaussian smearing of 0.01 eV, and energies are taken to zero width. The k-mesh was 2×2×1, shifted off Γ. The DFT code's search for lower electronic states ran on each final structure, and included magnetic ones. HSE06 and PBEsol repeated the main sites as single points on r²SCAN's structures, at 510 and 510 eV. The structures were scaled by 0.999 for PBEsol, which brings the pure host to that functional's own volume. There is no spin–orbit coupling, and no vibration or temperature. Neighbours are listed out to 2.40 Å, or to 1.22 times the nearest one's distance if that is more.", "known_errors": "No segregation energy has been checked against a measurement. Wider or longer cells moved ten guests' energies by 0.003 eV (3%) on average, and at most by 0.019. A search with about three times the starts, and harder shakes, changed one of 32 cases drawn at random by over 0.01 eV: an interstitial H, by 0.08. None of those guests had a lone pair.", "doubts": ["Some of these results are doubtful; see the notes after them."], "segregation_energy_on_the_site_nearest_the_fault's_middle_eV": {"r2SCAN": -0.358, "HSE06": -0.455, "PBEsol": -0.252}, "agreement": "The methods agree on the sign. They span 0.203, or 57% of their mean size.", "sites": [{"height_ang": 0.93, "segregation_energy_eV": {"r2SCAN": -0.358, "HSE06": -0.455, "PBEsol": -0.252}, "r2SCAN": {"without_the_guest": {"neighbours_ang": "1 O at 1.932, 1 O at 1.970, 1 O at 1.975, 1 O at 2.062", "bader_charge_e": 1.28}, "neighbours_ang": "2 O at 1.888, 1 O at 2.277", "move_off_the_site_ang": 0.52, "bader_charge_e": 0.69, "gap_on_a_mesh_that_misses_the_band_edges_eV": 0.4}}, {"height_ang": 2.52, "segregation_energy_eV": {"r2SCAN": 0.053, "HSE06": 0.14, "PBEsol": 0.052}, "r2SCAN": {"without_the_guest": {"neighbours_ang": "1 O at 1.936, 1 O at 1.971, 2 O at 1.976", "bader_charge_e": 1.3}, "neighbours_ang": "1 O at 1.949, 2 O at 2.040, 1 O at 2.072", "move_off_the_site_ang": 0.05, "bader_charge_e": 0.89, "moment_muB": 0.3, "gap_on_a_mesh_that_misses_the_band_edges_eV": 0.05}}, {"height_ang": 4.15, "segregation_energy_eV": {"r2SCAN": 0.006}, "r2SCAN": {"without_the_guest": {"neighbours_ang": "2 O at 1.970, 2 O at 1.975", "bader_charge_e": 1.29}, "neighbours_ang": "1 O at 1.944, 1 O at 1.955, 1 O at 2.198, 1 O at 2.210", "move_off_the_site_ang": 0.34, "bader_charge_e": 0.76, "gap_on_a_mesh_that_misses_the_band_edges_eV": 0.23}}, {"height_ang": -5.77, "segregation_energy_eV": {"r2SCAN": 0.004}, "r2SCAN": {"without_the_guest": {"neighbours_ang": "3 O at 1.970, 1 O at 1.979", "bader_charge_e": 1.29}, "neighbours_ang": "1 O at 2.007, 1 O at 2.032, 1 O at 2.045, 1 O at 2.083", "move_off_the_site_ang": 0.06, "bader_charge_e": 0.85, "moment_muB": 0.24, "gap_on_a_mesh_that_misses_the_band_edges_eV": 0.08}}, {"height_ang": 10.62, "segregation_energy_eV": {"r2SCAN": 0.0}, "r2SCAN": {"without_the_guest": {"neighbours_ang": "3 O at 1.971, 1 O at 1.979", "bader_charge_e": 1.29}, "neighbours_ang": "1 O at 2.002, 1 O at 2.036, 1 O at 2.058, 1 O at 2.078", "move_off_the_site_ang": 0.07, "bader_charge_e": 0.84, "moment_muB": 0.23, "gap_on_a_mesh_that_misses_the_band_edges_eV": 0.08}}, {"height_ang": 12.24, "role": "the reference", "stands_at_eV": 0.0, "r2SCAN": {"without_the_guest": {"neighbours_ang": "3 O at 1.971, 1 O at 1.979", "bader_charge_e": 1.29}, "neighbours_ang": "1 O at 2.005, 1 O at 2.032, 1 O at 2.058, 1 O at 2.078", "move_off_the_site_ang": 0.06, "bader_charge_e": 0.84, "moment_muB": 0.23, "gap_on_a_mesh_that_misses_the_band_edges_eV": 0.08}}], "clean_fault_r2SCAN": {"energy_mJ_per_m2": 522, "expansion_along_the_normal_ang": 0.215, "volume_for_each_site_ang3": 11.92}, "perfect_crystal_r2SCAN": {"space_group": "P6_3mc (186)", "unstrained_cell_to_which_the_indices_refer": {"a_ang": 3.236, "b_ang": 3.236, "c_ang": 5.212, "alpha": 90.0, "beta": 90.0, "gamma": 120.0}, "bulk_modulus_at_fixed_shape_and_sites_GPa": 150, "unstrained_gap_eV": 1.26}, "structures_r2SCAN": {"about": "The atoms are those nearest the guest, in Å from it, with z along the fault's normal.", "cell_ang": [[10.423, 0.0, 0.0], [0.0, 11.208, 0.0], [-2.606, 0.0, 24.482]], "at_a_height_of_0.93_ang": ["Cu 0.000 0.000 0.000", "O 0.386 -0.455 -1.789", "O 0.334 0.519 1.786", "O -2.243 -0.372 0.123", "Zn 2.300 0.471 1.680", "Zn -0.289 -2.351 -1.660", "Zn -0.293 2.370 1.712", "Zn 2.358 -0.433 -1.709", "O 0.518 -2.904 -0.028", "O 3.036 -0.448 0.148", "O 0.374 3.299 0.156", "Zn -2.829 -0.373 -1.713", "Zn -2.848 0.498 1.696", "Zn -0.315 -0.468 3.323", "Zn -0.288 0.490 -3.324", "Zn 2.362 -2.409 0.101", "Zn -2.816 -2.285 0.161"], "at_the_reference": ["Cu 0.000 0.000 0.000", "O 0.681 0.932 -1.639", "O -2.031 -0.049 0.029", "O 0.692 0.916 1.708", "O 0.678 -1.963 0.048", "Zn -2.570 0.890 -1.580", "Zn -2.559 0.884 1.647", "Zn 0.027 2.758 -1.571", "Zn 0.024 -0.044 -3.180", "Zn 2.630 0.884 -1.563", "Zn 0.034 2.739 1.645", "Zn -2.562 -1.914 0.038", "Zn 0.029 -2.824 -1.559", "Zn 2.635 0.880 1.643", "Zn 2.621 -1.896 0.043", "Zn 0.033 -0.045 3.252", "Zn 0.031 -2.832 1.649", "O 3.300 -0.045 0.037"]}, "notes_on_the_results": {"doubts": ["At some sites the cell has almost no gap, so a level is partly filled, and the guest needn't have the cell's charge."]}, "run_times": ["r²SCAN relaxation of the perfect crystal, in the DFT code (4 atoms): 13 s on 8 vCPUs (AMD EPYC).", "a search of a boundary's structures on the learned potential PET-MAD (60 atoms): 88 s on 16 vCPUs (AMD EPYC).", "r²SCAN relaxation of a fault, with single points of it and of the perfect crystal, in the DFT code (60 atoms): 965 s on 16 vCPUs (Intel Xeon).", "a search of a guest's sites and forms on the learned potential PET-MAD (240 atoms): 103 s on 16 vCPUs (AMD EPYC).", "r²SCAN runs of the wide cell without a guest, in the DFT code, 2 runs (240 atoms): 16 to 194 s each on 16 vCPUs (AMD EPYC).", "r²SCAN relaxation and single point of a guest at one site, in the DFT code, 6 runs (240 atoms): 880 to 12,108 s each on 16 vCPUs (AMD EPYC, Intel Xeon).", "HSE06 single points on r²SCAN's structures, in the DFT code (240 atoms): 121 s on one H100.", "PBEsol search for the perfect crystal's volume, in the DFT code (4 atoms): 4 s on 8 vCPUs (AMD EPYC).", "PBEsol single points on r²SCAN's structures, in the DFT code, 3 runs (240 atoms): 653 to 865 s each on 16 vCPUs (AMD EPYC 9755, Intel Xeon 6975P-C)."]}